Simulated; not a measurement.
{"series": "Zn at the grain boundaries of W (bcc)", "what_changes": "the boundary", "about": "These values are gathered from the members' own records, and the series may have further members that aren't given here. A pair of members is compared in the methods that have both. The methods disagree on it if two put it in opposite orders, each by more than any stated margin, and it's otherwise too close to tell if one is within that margin. Signs are counted likewise. A percentage is null where the mean size is within the margin. Agreement between methods doesn't show that they're right.", "quantities": [{"quantity": "segregation energy, in eV: the guest's lowest form at the boundary less its lowest in the bulk, so negative where it's bound", "methods_and_checks": ["r²SCAN relaxations, from a learned potential's search, with the other methods as single points on those structures, scaled to their own lattices. They're at 0 K, with one guest in a small periodic cell. In our tests on 14 cases in metals, twice the area moved the lowest segregation energy by 0.04 eV on average (6% of the mean size, and at most 0.20 eV), and the change in the work of separation by 0.05 eV on average (5% of the mean size, and at most 0.39 eV). Harder searches on other potentials found a form over 0.05 eV lower, in the bulk or at the boundary, in none of 40 random cases, and on the faces in 1 of 40. This sort missed its lab check, of segregation energies in metals. Differences between guests' enthalpies in one metal were off by 0.43 eV, or 139% of their measured size. The median of three of our higher-energy boundaries stood for a polycrystal. Ours is the lowest site's energy at 0 K, while a measurement is made hot, and averages over many sites."], "members": [{"member": "Σ3 (112)[1-10] symmetric tilt boundary", "r²SCAN": -0.34, "PBEsol": -0.26, "RPBE": -0.27}, {"member": "Σ5 (310)[001] symmetric tilt boundary", "r²SCAN": -0.61, "PBEsol": -0.55, "RPBE": -0.52}, {"member": "Σ9 (114)[1-10] symmetric tilt boundary", "r²SCAN": -0.97, "PBEsol": -0.86, "RPBE": -0.76}, {"member": "Σ5 (210)[001] symmetric tilt boundary", "r²SCAN": -1.27, "PBEsol": -1.13, "RPBE": -1.08}], "agreement": {"margin": 0.05, "all methods": {"on_each_member's_sign": {"agree": 4, "disagree": 0}, "on_each_pair's_order": {"agree": 6, "disagree": 0}}, "PBEsol against r²SCAN": {"on_each_member's_sign": {"agree": 4, "disagree": 0}, "on_each_pair's_order": {"agree": 6, "disagree": 0}, "mean_difference": 0.0975, "mean_absolute_difference_as_percent_of_the_mean_size": 12.2, "mean_absolute_difference_in_changes_between_members_as_percent_of_their_mean_size": 8.6}, "RPBE against r²SCAN": {"on_each_member's_sign": {"agree": 4, "disagree": 0}, "on_each_pair's_order": {"agree": 6, "disagree": 0}, "mean_difference": 0.14, "mean_absolute_difference_as_percent_of_the_mean_size": 17.6, "mean_absolute_difference_in_changes_between_members_as_percent_of_their_mean_size": 16.5}}}, {"quantity": "change in the ideal work of separation, in eV for each guest, when the boundary is parted into two free faces, with the guest in its lowest form on or just under either face", "methods_and_checks": ["r²SCAN relaxations, from a learned potential's search, with the other methods as single points on those structures, scaled to their own lattices. They're at 0 K, with one guest in a small periodic cell. In our tests on 14 cases in metals, twice the area moved the lowest segregation energy by 0.04 eV on average (6% of the mean size, and at most 0.20 eV), and the change in the work of separation by 0.05 eV on average (5% of the mean size, and at most 0.39 eV). Harder searches on other potentials found a form over 0.05 eV lower, in the bulk or at the boundary, in none of 40 random cases, and on the faces in 1 of 40. This sort passed its lab check, of the sign of a guest's effect on cohesion in metals. Most of those measurements are loose, and the size of the change is unchecked."], "members": [{"member": "Σ3 (112)[1-10] symmetric tilt boundary", "r²SCAN": -1.43, "PBEsol": -1.47, "RPBE": -1.52}, {"member": "Σ5 (310)[001] symmetric tilt boundary", "r²SCAN": -1.9, "PBEsol": -1.86, "RPBE": -1.88}, {"member": "Σ9 (114)[1-10] symmetric tilt boundary", "r²SCAN": -1.6, "PBEsol": -1.57, "RPBE": -1.67}, {"member": "Σ5 (210)[001] symmetric tilt boundary", "note": "Relaxed again without the guest, the host of the lowest form on the faces ends in another form, 0.11 eV below the clean parted cell in r²SCAN. The guest's energies there count from that host. If it takes that form only once the guest has gone, they're too high by as much.", "r²SCAN": -1.31, "PBEsol": -1.33, "RPBE": -1.39}], "agreement": {"margin": 0.05, "all methods": {"on_each_member's_sign": {"agree": 4, "disagree": 0}, "on_each_pair's_order": {"agree": 6, "disagree": 0}}, "PBEsol against r²SCAN": {"on_each_member's_sign": {"agree": 4, "disagree": 0}, "on_each_pair's_order": {"agree": 6, "disagree": 0}, "mean_difference": 0.0025, "mean_absolute_difference_as_percent_of_the_mean_size": 2.1, "mean_absolute_difference_in_changes_between_members_as_percent_of_their_mean_size": 14.9}, "RPBE against r²SCAN": {"on_each_member's_sign": {"agree": 4, "disagree": 0}, "on_each_pair's_order": {"agree": 6, "disagree": 0}, "mean_difference": -0.055, "mean_absolute_difference_as_percent_of_the_mean_size": 4.2, "mean_absolute_difference_in_changes_between_members_as_percent_of_their_mean_size": 17.5}}}]}